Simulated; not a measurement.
{"subject": "Segregation of O to the Σ13 (510)[001] symmetric tilt boundary of Mo (bcc)", "series": ["Guests at the Σ13 (510)[001] symmetric tilt boundary of Mo (bcc), in which the guest changes", "O at the grain boundaries of Mo (bcc), in which the boundary changes", "O at the Σ13 (510)[001] symmetric tilt boundary of bcc metals, in which the host changes"], "method": "Plane-wave PAW r²SCAN, at a cutoff of 540 eV, with no spin–orbit coupling, zero-point energy or entropy. The periodic cell has 126 sites and one guest for every 0.76 nm² of the boundary, 9.3 Å from its images. Its size is fixed, and its second boundary, whose atoms are held, is 13.2 Å away. The learned potential PET-MAD proposed forms at the boundary from 140 starts. r²SCAN relaxed 20 of those forms, mostly the likeliest to be lowest. The perfect crystal, in a cell of 128 sites, was searched likewise. The starts had the guest both on sites and in holes, and an atom that it replaces goes to the perfect crystal. A guest beside a vacancy wasn't tried, and a large one may lie lower there. Relaxations ran to 0.015 eV/Å, looser than the program's default, on 6 k-points with a Gaussian smearing of 0.25 eV. Each energy is a single point on 30 k-points, at a smearing of 0.15 eV, with a search for lower electronic states, extrapolated to no smearing. In those the program solves a few k-points and interpolates to the rest, which isn't its default, and the search's trials take a coarser mesh. The other cells' meshes are about as dense. The other methods are such single points on r²SCAN's lowest structures, scaled to their own volume of Mo: PBEsol (510 eV, lengths × 0.9932) and RPBE (510 eV, lengths × 1.008). Neighbours are an element's atoms up to 1.25 times as far as its nearest. A segregation energy is a form's energy less that of the guest's lowest form in the perfect crystal, so a negative one means that the boundary binds it. Whether the guest would dissolve or precipitate isn't tested.", "known_errors": "In our tests on 14 cases in metals, twice the area moved the lowest segregation energy by 0.04 eV on average (6% of the mean size, and at most 0.20 eV), and the change in the work of separation by 0.05 eV on average (5% of the mean size, and at most 0.39 eV). Harder searches on other potentials found a form over 0.05 eV lower, in the bulk or at the boundary, in none of 40 random cases, and on the faces in 1 of 40.", "lab_check": "This sort missed its lab check, of segregation energies in metals. Differences between guests' enthalpies in one metal were off by 0.43 eV, or 139% of their measured size. The median of three of our higher-energy boundaries stood for a polycrystal. Ours is the lowest site's energy at 0 K, while a measurement is made hot, and averages over many sites.", "clean_boundary": {"method": "r²SCAN", "crystal": "bcc", "sigma": 13, "disorientation_deg": 22.62, "energy_J_m2": 1.951, "excess_volume_A": 0.21, "work_of_separation_J_m2": 4.9, "roomiest_hole_radius_A": 2.31, "roomiest_hole_radius_in_the_bulk_A": 1.76, "repeat_in_coincidence_cells": 1, "found_by": "A search of 3,068 trials on interatomic potentials, ranked by the learned PET-MAD, varied the grains' slide, the boundary's number of atoms and its repeat, at the crystal's composition. r²SCAN relaxed the lowest candidates, and this is the lowest of those that ended soundly, or the simplest that ties with it."}, "in_the_perfect_crystal": [{"form": "interstitial", "r²SCAN": {"nearest_site_of_the_clean_cell_A": 1.74, "guest_to_neighbours_A": {"Mo": [1.95, 1.96, 1.96, 1.96]}, "guest_Voronoi_volume_A3": 10.2, "largest_move_of_the_host_A": 0.21, "guest_Bader_charge_e": -1.24}}, {"form": "in place of Mo", "r²SCAN": {"site_without_the_guest": {"neighbours": "14 Mo at a mean 2.91 Å", "Voronoi_volume_A3": 15.6}, "guest_off_that_site_A": 1.3, "guest_to_neighbours_A": {"Mo": [2.03, 2.18, 2.18, 2.19, 2.19]}, "guest_Voronoi_volume_A3": 13.4, "largest_move_of_the_host_A": 0.18, "guest_Bader_charge_e": -1.2, "above_the_lowest_eV": 0.33}}], "at_the_boundary": [{"form": "interstitial, 0.9 Å from the plane", "such_places_per_nm2": 7.9, "r²SCAN": {"nearest_site_of_the_clean_cell_A": 1.66, "guest_to_neighbours_A": {"Mo": [1.98, 1.99, 2.08, 2.08]}, "guest_Voronoi_volume_A3": 12.7, "largest_move_of_the_host_A": 0.39, "guest_Bader_charge_e": -1.22, "segregation_energy_eV": -2.62}}, {"form": "interstitial, 0.7 Å from the plane", "such_places_per_nm2": 7.9, "r²SCAN": {"nearest_site_of_the_clean_cell_A": 1.72, "guest_to_neighbours_A": {"Mo": [1.98, 2.05, 2.05, 2.06]}, "guest_Voronoi_volume_A3": 12.6, "largest_move_of_the_host_A": 0.36, "guest_Bader_charge_e": -1.22, "segregation_energy_eV": -2.51}}, {"form": "in place of Mo, 0.8 Å from the plane", "such_places_per_nm2": 7.9, "r²SCAN": {"site_without_the_guest": {"neighbours": "10 Mo at a mean 2.78 Å", "Voronoi_volume_A3": 16.1}, "guest_off_that_site_A": 1.39, "guest_to_neighbours_A": {"Mo": [2.04, 2.07, 2.07, 2.08]}, "guest_Voronoi_volume_A3": 14.3, "largest_move_of_the_host_A": 0.37, "guest_Bader_charge_e": -1.21, "segregation_energy_eV": -2.42}}, {"form": "interstitial, on the plane", "such_places_per_nm2": 3.95, "r²SCAN": {"nearest_site_of_the_clean_cell_A": 1.96, "guest_to_neighbours_A": {"Mo": [2.03, 2.03, 2.21, 2.21]}, "guest_Voronoi_volume_A3": 11.8, "largest_move_of_the_host_A": 0.09, "guest_Bader_charge_e": -1.23, "segregation_energy_eV": -2.29}}, {"form": "interstitial, 1.6 Å from the plane", "such_places_per_nm2": 7.9, "r²SCAN": {"nearest_site_of_the_clean_cell_A": 1.65, "guest_to_neighbours_A": {"Mo": [2.08, 2.09, 2.18, 2.19, 2.22, 2.22]}, "guest_Voronoi_volume_A3": 10.3, "largest_move_of_the_host_A": 0.43, "guest_Bader_charge_e": -1.29, "segregation_energy_eV": -2.04}}, {"form": "interstitial, on the plane", "such_places_per_nm2": 3.95, "r²SCAN": {"nearest_site_of_the_clean_cell_A": 1.71, "guest_to_neighbours_A": {"Mo": [2.01, 2.02, 2.06, 2.06]}, "guest_Voronoi_volume_A3": 11.6, "largest_move_of_the_host_A": 0.49, "guest_Bader_charge_e": -1.24, "segregation_energy_eV": -1.84}}, {"form": "interstitial, on the plane", "such_places_per_nm2": 3.95, "r²SCAN": {"nearest_site_of_the_clean_cell_A": 1.82, "guest_to_neighbours_A": {"Mo": [2.0, 2.08, 2.08, 2.09, 2.09]}, "guest_Voronoi_volume_A3": 10.9, "largest_move_of_the_host_A": 0.19, "guest_Bader_charge_e": -1.24, "segregation_energy_eV": -1.81}}, {"form": "interstitial, on the plane", "such_places_per_nm2": 3.95, "r²SCAN": {"nearest_site_of_the_clean_cell_A": 1.31, "guest_to_neighbours_A": {"Mo": [2.02, 2.08, 2.1, 2.23, 2.35]}, "guest_Voronoi_volume_A3": 11.5, "largest_move_of_the_host_A": 0.8, "guest_Bader_charge_e": -1.25, "segregation_energy_eV": -1.45}}, {"form": "interstitial, 3.5 Å from the plane", "such_places_per_nm2": 7.9, "r²SCAN": {"nearest_site_of_the_clean_cell_A": 1.35, "guest_to_neighbours_A": {"Mo": [2.05, 2.07, 2.23, 2.23, 2.24, 2.24]}, "guest_Voronoi_volume_A3": 10.5, "largest_move_of_the_host_A": 0.73, "guest_Bader_charge_e": -1.27, "segregation_energy_eV": -1.28}}, {"form": "interstitial, 2.5 Å from the plane", "such_places_per_nm2": 7.9, "r²SCAN": {"nearest_site_of_the_clean_cell_A": 1.61, "guest_to_neighbours_A": {"Mo": [2.03, 2.03, 2.08, 2.1, 2.11]}, "guest_Voronoi_volume_A3": 10.9, "largest_move_of_the_host_A": 0.58, "guest_Bader_charge_e": -1.26, "segregation_energy_eV": -1.27}}, {"form": "interstitial, 2.7 Å from the plane", "such_places_per_nm2": 7.9, "r²SCAN": {"nearest_site_of_the_clean_cell_A": 1.51, "guest_to_neighbours_A": {"Mo": [2.04, 2.1, 2.16, 2.16, 2.17, 2.17]}, "guest_Voronoi_volume_A3": 10.1, "largest_move_of_the_host_A": 0.71, "guest_Bader_charge_e": -1.27, "segregation_energy_eV": -1.18}}, {"form": "interstitial, 1.6 Å from the plane", "such_places_per_nm2": 7.9, "r²SCAN": {"nearest_site_of_the_clean_cell_A": 1.54, "guest_to_neighbours_A": {"Mo": [2.11, 2.12, 2.13, 2.13, 2.21, 2.22]}, "guest_Voronoi_volume_A3": 10.2, "largest_move_of_the_host_A": 0.64, "guest_Bader_charge_e": -1.27, "segregation_energy_eV": -1.17}}, {"form": "interstitial, 1.3 Å from the plane", "such_places_per_nm2": 7.9, "r²SCAN": {"nearest_site_of_the_clean_cell_A": 1.55, "guest_to_neighbours_A": {"Mo": [1.97, 1.97, 2.07, 2.12, 2.18]}, "guest_Voronoi_volume_A3": 10.9, "largest_move_of_the_host_A": 0.43, "guest_Bader_charge_e": -1.24, "segregation_energy_eV": -1.04}}, {"form": "interstitial, 1.9 Å from the plane", "such_places_per_nm2": 7.9, "r²SCAN": {"nearest_site_of_the_clean_cell_A": 1.62, "guest_to_neighbours_A": {"Mo": [2.03, 2.03, 2.06, 2.1, 2.18]}, "guest_Voronoi_volume_A3": 11.0, "largest_move_of_the_host_A": 0.54, "guest_Bader_charge_e": -1.26, "segregation_energy_eV": -1.02}}, {"form": "interstitial, 3.0 Å from the plane", "such_places_per_nm2": 7.9, "r²SCAN": {"nearest_site_of_the_clean_cell_A": 1.48, "guest_to_neighbours_A": {"Mo": [2.01, 2.02, 2.19, 2.2, 2.27, 2.28]}, "guest_Voronoi_volume_A3": 10.2, "largest_move_of_the_host_A": 0.61, "guest_Bader_charge_e": -1.27, "segregation_energy_eV": -0.85}}], "lowest_form": {"segregation_energy_eV": {"r²SCAN": -2.62, "PBEsol": -2.52, "RPBE": -2.42}, "agreement": "The methods agree on the sign. In r²SCAN, PBEsol and RPBE the boundary binds the guest. They span 0.20 eV, or 8% of the largest."}, "cohesion": {"method": "The cell is parted at the weakest cut that was found for the clean boundary (others may be as weak) by 13 Å of vacuum, with a dipole correction, and relaxed. The change in the work of separation is the guest's energy on the faces less that in its lowest form at the boundary (Rice and Wang's measure), so a positive one strengthens it and a negative one embrittles it. This is ideal brittle parting, with no plasticity, and it matters only as far as the guest gathers there. r²SCAN relaxed 11 of the potential's forms on the faces.", "lab_check": "This sort passed its lab check, of the sign of a guest's effect on cohesion in metals. Most of those measurements are loose, and the size of the change is unchecked.", "with_the_guest_in_its_lowest_form_on_or_just_under_either_face": {"form": "added, 1.0 Å beyond the outermost plane of a face", "r²SCAN": {"guest_to_neighbours_A": {"Mo": [1.99, 1.99, 2.19]}, "largest_move_of_the_host_A": 0.09, "guest_Bader_charge_e": -1.13, "change_in_work_function_eV": 0.17, "segregation_energy_eV": -4.23}, "change_in_work_of_separation_eV_per_guest": {"r²SCAN": -1.61, "PBEsol": -1.6, "RPBE": -1.75}, "at_this_coverage": {"r²SCAN": {"J_m2": -0.34, "percent_of_the_clean_work": -6.9}}, "agreement": "The methods agree on the sign. In r²SCAN, PBEsol and RPBE it lowers the work of separation of the boundary. They span 0.15 eV, or 9% of the largest."}, "with_the_guest_left_where_that_cut_finds_it": {"form": "added, 0.6 Å beyond the outermost plane of a face", "r²SCAN": {"guest_to_neighbours_A": {"Mo": [1.86, 1.98]}, "largest_move_of_the_host_A": 0.29, "guest_Bader_charge_e": -1.05, "change_in_work_function_eV": 0.11, "segregation_energy_eV": -3.72}, "change_in_work_of_separation_eV_per_guest": {"r²SCAN": -1.11, "PBEsol": -1.12, "RPBE": -1.33}, "at_this_coverage": {"r²SCAN": {"J_m2": -0.23, "percent_of_the_clean_work": -4.8}}, "agreement": "The methods agree on the sign. In r²SCAN, PBEsol and RPBE it lowers the work of this parting, which isn't the easiest. They span 0.22 eV, or 17% of the largest."}}, "structure": {"about": "The lowest form at the boundary, relaxed in r²SCAN, in Å, from the guest outwards. The boundary is normal to z.", "cell": [[4.726, 8.033, 0.0], [-4.726, 8.033, 0.0], [0.0, 0.0, 26.383]], "atoms": "O 0.00 0.00 0.00; Mo 0.00 -1.56 1.23; Mo 0.00 1.92 -0.53; Mo -1.55 -0.21 -1.37; Mo 1.55 -0.21 -1.37; Mo 0.01 1.57 2.12; Mo 0.00 -2.02 -2.68; Mo -1.57 -0.29 3.12; Mo 1.59 -0.29 3.12; Mo 0.00 1.07 -3.35; Mo 3.14 1.64 -0.44; Mo -3.15 1.63 -0.43; Mo -3.16 -1.42 0.87; Mo 3.17 -1.42 0.87; Mo -1.57 -3.18 -0.74; Mo 1.57 -3.18 -0.74; Mo -1.58 3.46 0.86; Mo 1.59 3.46 0.86; Mo -1.60 3.00 -2.16; Mo 1.60 3.00 -2.16; Mo -3.14 1.57 2.11; Mo 3.16 1.56 2.11; Mo -1.58 -3.29 2.52; Mo 1.59 -3.29 2.52; Mo -3.15 -1.99 -2.61; Mo 3.15 -1.99 -2.61; Mo 0.00 -4.61 0.86; Mo -3.16 1.07 -3.34; Mo 3.16 1.07 -3.34; Mo -1.58 -0.76 -4.50; Mo 1.58 -0.76 -4.50; Mo 0.01 -2.08 4.37; Mo 0.00 4.91 -0.74; Mo -1.55 2.87 3.83; Mo 1.57 2.86 3.83; Mo 0.01 1.00 5.04; Mo 0.01 4.79 2.47; Mo 0.00 -5.07 -2.13; Mo -1.57 -3.83 -3.92; Mo 1.57 -3.83 -3.91; Mo 0.00 4.20 -3.92; Mo -3.15 -2.07 4.34; Mo 3.16 -2.07 4.34; Mo 1.58 2.34 -5.15; Mo -1.57 2.34 -5.16; Mo -3.14 1.00 5.04; Mo 3.16 1.00 5.04; Mo 0.00 -2.62 -5.76; Mo 0.00 0.46 -6.36; Mo 0.01 -5.16 3.85; Mo -1.57 -0.83 6.22; Mo 1.58 -0.83 6.22; Mo 0.01 4.12 5.61; Mo -1.57 -3.91 5.62; Mo 1.58 -3.91 5.62; Mo -3.15 -2.62 -5.76; Mo 3.15 -2.62 -5.76; Mo -3.15 0.46 -6.36; Mo 3.15 0.47 -6.36; Mo -1.57 2.27 6.86; Mo 1.58 2.27 6.86; Mo 0.00 -5.70 -5.15; Mo 0.00 3.56 -7.02; Mo -1.57 -1.40 -7.61; Mo 1.58 -1.40 -7.61; Mo 0.00 -2.68 7.48; Mo 0.00 7.84 -1.36; Mo 0.01 0.41 8.07; Mo 0.01 7.76 3.08; Mo -1.57 -4.48 -7.02; Mo 1.58 -4.48 -7.02; Mo -1.57 1.72 -8.18; Mo 1.58 1.72 -8.18; Mo -3.15 -2.68 7.47; Mo 0.00 7.27 -4.49; Mo -3.15 0.41 8.07; Mo 3.16 0.41 8.07; Mo 0.01 -5.77 6.86; Mo -1.57 5.35 7.47; Mo 0.00 -0.18 -9.37; Mo 0.01 3.51 8.73; Mo 0.00 -3.26 -8.89; Mo 0.01 7.20 6.21; Mo -1.57 -1.45 9.32; Mo 1.58 -1.45 9.32; Mo -3.15 -0.18 -9.37; Mo 3.15 -0.18 -9.37; Mo -1.57 -4.52 8.73; Mo 1.58 -4.52 8.73; Mo 0.00 6.63 -7.61; Mo -1.57 1.68 9.89; Mo 1.58 1.68 9.89; Mo -1.57 4.77 -8.89; Mo 1.58 4.77 -8.89; Mo 0.00 -6.32 -8.17; Mo 0.00 2.99 -10.15; Mo -1.57 -2.07 -10.73; Mo 1.58 -2.07 -10.73; Mo 0.00 -0.20 11.08; Mo 0.00 -3.29 10.60; Mo -1.57 1.13 -11.07; Mo 1.58 1.13 -11.07; Mo 0.01 6.59 9.32; Mo 1.58 -5.05 -10.15; Mo -1.57 -5.05 -10.15; Mo -3.15 -0.20 11.08; Mo 3.16 -0.20 11.08; Mo -1.57 4.75 10.60; Mo 1.58 4.75 10.60; Mo 0.00 -6.35 9.88; Mo 0.00 2.98 11.86; Mo 0.00 5.96 -10.73; Mo 0.00 -0.71 -12.34; Mo -1.57 -2.07 12.44; Mo 1.58 -2.07 12.44; Mo -3.15 -0.71 -12.34; Mo 3.15 -0.71 -12.34; Mo -1.57 1.13 12.78; Mo 1.58 1.13 12.78; Mo 0.00 -3.86 -12.34; Mo -1.57 -5.06 11.86; Mo 1.58 -5.06 11.86; Mo 0.00 -6.90 -11.07; Mo -1.57 4.17 -12.34; Mo 1.58 4.17 -12.34; Mo 0.00 5.96 12.44; Mo 0.00 -6.90 12.78"}, "run_times": ["relaxations with the learned potential PET-MAD, which propose the guest's sites, 3 runs (126 to 128 atoms): 91 to 618 s each on 16 vCPUs (AMD EPYC, Intel Xeon).", "r²SCAN relaxation, 34 runs (126 to 129 atoms): 162 to 1,453 s each on 8 vCPUs (AMD EPYC, Intel Xeon).", "r²SCAN single point, with a search for lower electronic states, in the DFT code, 22 runs (126 to 129 atoms): 36 to 86 s each on one H200.", "PBEsol stresses of the perfect crystal, for its lattice, in the DFT code (1 atoms): 5 s on 16 vCPUs (AMD EPYC).", "PBEsol single point, with a search for lower electronic states, in the DFT code (129 atoms): 242 s on 16 vCPUs (AMD EPYC).", "PBEsol single point, with a search for lower electronic states, in the DFT code, 6 runs (126 to 128 atoms): 32 to 42 s each on one H200.", "RPBE stresses of the perfect crystal, for its lattice, in the DFT code (1 atoms): 4 s on 16 vCPUs (AMD EPYC).", "RPBE single point, with a search for lower electronic states, in the DFT code (129 atoms): 234 s on 16 vCPUs (AMD EPYC).", "RPBE single point, with a search for lower electronic states, in the DFT code, 6 runs (126 to 128 atoms): 29 to 48 s each on one H200.", "r²SCAN relaxation, in which at least one calculation stopped for want of memory: 724 s on 8 vCPUs (AMD EPYC).", "r²SCAN relaxation (126 atoms): 376 s on 16 vCPUs (AMD EPYC).", "r²SCAN single point, with a search for lower electronic states, in the DFT code (126 atoms): 1,288 s on 16 vCPUs (AMD EPYC).", "r²SCAN relaxation, 14 runs (126 to 127 atoms): 16 to 30 s each on one H200."]}